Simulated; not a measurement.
{"material": "I4/m Zr₅Te₄(100) on P2₁3 FeSi(110)", "family": "metals on semiconductors and insulators", "design": {"substrate": "FeSi", "film": "Zr5Te4", "fit": 1}, "method": "One abrupt interface between two stoichiometric slabs in vacuum, at 0 K, with the film strained to the substrate. Indices are on the axes of each space group's standard setting. Each crystal was relaxed beforehand in r²SCAN+rVV10 in VASP. The learned potential PET-MAD ranked its faces and endings, and with D3 chose the arrangement, and but for magnetic metals and some other magnets set the film's thinning and inner displacements and each slab's far face, which DFT holds as they are. r²SCAN+rVV10 in our DFT code (PAW, 480 eV, dipole correction) relaxed up to 6 Å on each side of the interface, and the same atoms of each slab alone, for up to three pairs of endings. The values are those of the pair with the highest work of separation less the cost of its two cuts, which is the potential's less what the bare slabs gain in DFT. Band edges are those of the unstrained bulk crystals in HSE06, plus any spin–orbit shift from r²SCAN in VASP, lined up by the atoms' potentials in each slab's middle, and followed to the interface along any field there.", "check_against_measurements": {"summary": "The barriers were compared with published measurements on 249 pairs, whatever face was measured and with a pair's two barriers related by its measured gap, and were 0.45 eV off for electrons and 0.53 for holes (root mean square), with the largest misses on wide gaps. Their differences between two substrates under one metal beat predicting none, though for electrons only narrowly without the gaps of over 5 eV, but those between two metals on one substrate didn't: they were 0.44 eV off against 0.38, though 70% of those measured at 0.2 eV or more had the right sign. The works were compared with those of 62 pairs, mostly from liquid drops on ceramics or glass and then raised by 28% (the median by which the solid metals' calculated surface energies exceed their liquids' measured surface tensions), and were 0.76 J/m² too high on average, most of all on nitrides, SiC and diamond, and their differences were worse than predicting none (1.04 against 0.54 J/m²). The dipole is unchecked. Where two metals' barriers were calculated to differ by 0.65 eV or more, the measured difference was typically a third of that, so a ranking of metals is the calculation's, and may not hold in real contacts. The 25 electron barriers that were calculated at 0.6 eV or less, with 1.5 eV or more for holes, were 0.5 eV too low on average. About a fifth of the library was added after this comparison: most of its magnets, ordered alloys and semimetals, every crystal of over 24 atoms, and those with Pr, Nd or a noble gas. Eleven electron barriers with those metals, seven of them Cr's, were then 0.77 eV off, or 0.43 without Cr on BN, which was 2.2 eV too low. Three more were stopped unfinished.", "properties": {"electron barrier": {"bar": "missed, with an error in a change of substrate of 0.63 eV, against a bar of 0.40 and 1.31 for predicting no change", "least_change_taken_as_resolved": "0.65 eV"}, "hole barrier": {"bar": "missed, with an error in a change of substrate of 0.80 eV, against a bar of 0.40 and 1.71 for predicting no change", "least_change_taken_as_resolved": "0.8 eV"}}, "failed": {"a barrier's change between two metals on one substrate": "an error of 0.44 eV, against a bar of 0.40 and 0.38 for predicting no change", "work of separation": "an error in a change of 1.04 J/m², against a bar of 0.45 and 0.54 for predicting no change"}}, "known_limit": "Against measurements of liquid metals on crystals with a gap, this method's works of separation did worse than predicting no change. They are those of ideal, clean faces, and can be many times the measured ones, above all on diamond, SiC and nitrides.", "warnings": ["FeSi is taken to have no magnetic order, and so has no spin here, whether or not r²SCAN would give it a moment.", "Nothing tests how far the two crystals would react in time, or whether this interface could be grown. Other faces, endings or oxygen contents can give very different values."], "caution": "Some of these results are doubtful; see the notes after them.", "substrate": {"formula": "FeSi", "space_group": "P2_13", "lattice_lengths_A": [4.399, 4.399, 4.399], "face": "(110)", "cells_in_the_ending": 1, "outer_planes_before_relaxing": "Si, FeSi at 0.6 Å, Fe₂ at 1.3 Å, FeSi at 2.1 Å", "on_the_relaxed_bare_face": "each element's outermost atom lies at a depth of 0.0 Å for Si and 0.6 Å for Fe", "hse06_gap_eV": 1.46, "r2scan_rvv10_gap_without_spin_orbit_coupling_eV": 0.33, "spin_orbit_coupling_included": false, "bare_ionisation_energy_eV": 5.96, "bare_electron_affinity_eV": 4.5}, "film": {"formula": "Zr5Te4", "space_group": "I4/m", "lattice_lengths_A": [10.804, 10.804, 3.87], "face": "(100)", "cells_in_the_ending": 1, "outer_planes_before_relaxing": "Te, Zr at 1.0 Å, Zr at 1.6 Å, Te at 2.5 Å", "on_the_relaxed_bare_face": "each element's outermost atom lies at a depth of 0.0 Å for Te and 1.1 Å for Zr", "note": "The lattice lengths are the unstrained crystal's, and the bare levels the strained film's.", "bare_work_function_eV": 3.46}, "fit": "2 cells of Zr₅Te₄(100) on 3 of FeSi(110), with [001] along [1-11], in 82.1 Å² and 246 atoms; the film is strained by −0.3% and −1.6% in the plane and +0.9% along its normal", "values": {"electron_barrier_eV": 0.77, "hole_barrier_eV": 0.68, "work_of_separation_J_per_m2": 1.98, "shortest_distance_across_A": 2.37, "interface_dipole_eV": -1.82}, "standard_errors": {}, "definitions": {"electron_barrier_eV": "The substrate's conduction edge less the Fermi level.", "hole_barrier_eV": "The Fermi level less the substrate's valence edge.", "work_of_separation_J_per_m2": "The energy to part the interface into two relaxed slabs, with the film still strained.", "shortest_distance_across_A": "The shortest distance between an atom of the substrate and one of the film.", "interface_dipole_eV": "How far joining raises the film's levels against the substrate's, from where a common vacuum level puts them."}, "search": ["the learned potential PET-MAD, with D3's dispersion, relaxed 32 placings, and has a work of separation of 2.04 J/m² for this one", "FeSi ends, before relaxing and in one cell of its face, in Si, FeSi at 0.6 Å, Fe₂ at 1.3 Å, FeSi at 2.1 Å", "Zr₅Te₄ ends, before relaxing and in one cell of its face, in Te, Zr at 1.0 Å, Zr at 1.6 Å, Te at 2.5 Å"], "other_endings": [], "bonding": "shortest distance across 2.37 Å (Zr–Fe, the film's atom first); contacts within 1.17 times their covalent radii and 0.7 Å of both atoms' shortest: Zr–Fe 9.7 per nm² at 2.37–2.80 Å, Te–Fe 2.4 per nm² at 2.66–2.72 Å, Te–Si 3.7 per nm² at 2.68–2.90 Å, Zr–Si 15.8 per nm² at 2.69–3.26 Å", "structure": {"cell_A": [[4.399, 6.221, 0.0], [-8.797, 6.221, 0.0], [0.0, 0.0, 56.0]], "symbols": "Si Fe Si Fe Fe Fe Si Si Si Fe Si Fe Fe Fe Si Si Si Fe Si Fe Fe Fe Si Si Si Fe Si Fe Fe Fe Si Si Si Fe Si Fe Fe Fe Si Si Si Fe Si Fe Fe Fe Si Si Si Fe Si Fe Fe Fe Si Si Si Fe Si Fe Fe Fe Si Si Si Fe Si Fe Fe Fe Si Si Si Fe Si Fe Fe Fe Si Si Si Fe Si Fe Fe Fe Si Si Si Fe Si Fe Fe Fe Si Si Si Fe Si Fe Fe Fe Si Si Si Fe Si Fe Fe Fe Si Si Si Fe Si Fe Fe Fe Si Si Si Fe Si Fe Fe Fe Si Si Si Fe Si Fe Fe Fe Si Si Si Fe Si Fe Fe Fe Si Si Si Fe Si Fe Fe Fe Si Si Si Fe Si Fe Fe Fe Si Si Si Fe Si Fe Fe Fe Si Si Si Fe Si Fe Fe Fe Si Si Si Fe Si Fe Fe Fe Si Si Si Fe Si Fe Fe Fe Si Si Te Zr Zr Te Zr Te Zr Zr Te Te Zr Zr Te Zr Te Zr Zr Te Te Zr Zr Te Zr Te Zr Zr Te Te Zr Zr Te Zr Te Zr Zr Te Te Zr Zr Te Zr Te Zr Zr Te Te Zr Zr Te Zr Te Zr Zr Te", "substrate_atoms": 192, "positions_from_the_learned_potential_A": [[-1.74, 6.09, 7.04], [-3.93, 11.78, 7.61], [-2.65, 9.9, 7.63], [-0.47, 9.41, 8.26], [-2.67, 7.75, 8.42], [-6.1, 5.34, 9.17], [-0.42, 7.24, 8.95], [-3.99, 10.91, 9.7], [-1.79, 9.3, 10.07], [-3.92, 8.62, 10.64], [-2.6, 6.81, 10.65], [-0.49, 6.23, 11.36], [-2.69, 10.88, 11.52], [-1.71, 8.47, 12.2], [-4.8, 4.09, 12.2], [-4.0, 7.78, 12.76], [-1.8, 6.22, 13.18], [-3.9, 11.74, 13.75], [-2.6, 9.9, 13.75], [-0.5, 9.33, 14.45], [-2.7, 7.78, 14.6], [-6.1, 5.37, 15.3], [-0.4, 7.21, 15.3], [-4.0, 10.89, 15.87], [-1.8, 9.33, 16.29], [-3.9, 8.63, 16.86], [-2.6, 6.79, 16.86], [-0.5, 6.22, 17.56], [-2.7, 10.89, 17.71], [-1.7, 8.48, 18.41], [-4.8, 4.1, 18.41], [-4.0, 7.78, 18.98], [-1.8, 6.22, 19.4], [-3.9, 11.74, 19.97], [-2.6, 9.9, 19.97], [-0.5, 9.33, 20.67], [-2.7, 7.78, 20.82], [-6.1, 5.37, 21.53], [-0.4, 7.21, 21.53], [-4.0, 10.89, 22.09], [-1.8, 9.33, 22.51], [-3.9, 8.63, 23.08], [-2.6, 6.79, 23.08], [-0.5, 6.22, 23.78], [-2.7, 10.89, 23.93], [-1.7, 8.48, 24.64], [-4.8, 4.1, 24.64], [-4.0, 7.78, 25.2], [-1.8, 6.22, 25.62], [-3.91, 11.75, 26.21], [-2.61, 9.91, 26.18], [-0.5, 9.33, 26.85], [-2.7, 7.78, 27.03], [-6.12, 5.38, 27.75], [-0.4, 7.2, 27.7], [-3.99, 10.91, 28.33], [-1.81, 9.31, 28.66], [-3.94, 8.64, 29.27], [-2.63, 6.79, 29.3], [-4.84, 6.25, 30.02], [-2.63, 10.8, 30.14], [-1.77, 8.48, 30.77], [-4.76, 4.06, 30.8], [-3.94, 7.92, 31.49], [-6.14, 6.09, 7.04], [0.47, 5.55, 7.61], [1.75, 3.68, 7.63], [-4.87, 9.41, 8.26], [-7.07, 7.75, 8.42], [2.7, 5.34, 9.17], [-4.82, 7.24, 8.95], [0.41, 4.69, 9.7], [-6.19, 9.3, 10.07], [0.48, 2.4, 10.64], [-7.0, 6.81, 10.65], [-4.89, 6.23, 11.36], [1.71, 4.66, 11.52], [-6.11, 8.47, 12.2], [-4.8, 10.31, 12.2], [0.4, 1.56, 12.76], [-6.2, 6.22, 13.18], [0.5, 5.52, 13.75], [1.8, 3.68, 13.75], [-4.9, 9.33, 14.45], [-7.09, 7.78, 14.6], [2.7, 5.37, 15.3], [-4.8, 7.21, 15.3], [0.4, 4.67, 15.87], [-6.2, 9.33, 16.29], [0.5, 2.41, 16.86], [-7.0, 6.79, 16.86], [-4.9, 6.22, 17.56], [1.7, 4.67, 17.71], [-6.1, 8.48, 18.41], [-4.8, 10.32, 18.41], [0.4, 1.56, 18.98], [-6.2, 6.22, 19.4], [0.5, 5.52, 19.97], [1.8, 3.68, 19.97], [-4.9, 9.33, 20.67], [-7.09, 7.78, 20.82], [2.7, 5.37, 21.53], [-4.8, 7.21, 21.53], [0.4, 4.67, 22.09], [-6.2, 9.33, 22.51], [0.5, 2.41, 23.08], [-7.0, 6.79, 23.08], [-4.9, 6.22, 23.78], [1.7, 4.67, 23.93], [-6.1, 8.48, 24.64], [-4.8, 10.32, 24.64], [0.4, 1.56, 25.2], [-6.2, 6.22, 25.62], [0.51, 5.52, 26.19], [1.8, 3.68, 26.18], [-4.9, 9.35, 26.89], [-7.1, 7.77, 27.05], [2.7, 5.39, 27.8], [-4.82, 7.22, 27.73], [0.44, 4.69, 28.3], [-6.23, 9.33, 28.7], [0.5, 2.39, 29.32], [-7.02, 6.72, 29.4], [3.93, 6.26, 30.27], [1.68, 4.59, 30.22], [-6.12, 8.38, 30.84], [-4.83, 10.25, 30.69], [0.44, 1.91, 31.57], [2.65, 6.09, 7.04], [-3.93, 5.55, 7.61], [-2.65, 3.68, 7.63], [-0.47, 3.19, 8.26], [1.73, 7.75, 8.42], [-1.7, 5.34, 9.17], [-0.42, 1.02, 8.95], [-3.99, 4.69, 9.7], [-1.79, 3.08, 10.07], [0.48, 8.62, 10.64], [1.8, 6.81, 10.65], [3.91, 6.23, 11.36], [-2.69, 4.66, 11.52], [-1.71, 2.25, 12.2], [-0.4, 4.09, 12.2], [0.4, 7.78, 12.76], [2.6, 6.22, 13.18], [-3.9, 5.52, 13.75], [-2.6, 3.68, 13.75], [-0.5, 3.11, 14.45], [1.7, 7.78, 14.6], [-1.7, 5.37, 15.3], [-0.4, 0.99, 15.3], [-4.0, 4.67, 15.87], [-1.8, 3.11, 16.29], [0.5, 8.63, 16.86], [1.8, 6.79, 16.86], [3.9, 6.22, 17.56], [-2.7, 4.67, 17.71], [-1.7, 2.26, 18.41], [-0.4, 4.1, 18.41], [0.4, 7.78, 18.98], [2.6, 6.22, 19.4], [-3.9, 5.52, 19.97], [-2.6, 3.68, 19.97], [-0.5, 3.11, 20.67], [1.7, 7.78, 20.82], [-1.7, 5.37, 21.53], [-0.4, 0.99, 21.53], [-4.0, 4.67, 22.09], [-1.8, 3.11, 22.51], [0.5, 8.63, 23.08], [1.8, 6.79, 23.08], [3.9, 6.22, 23.78], [-2.7, 4.67, 23.93], [-1.7, 2.26, 24.64], [-0.4, 4.1, 24.64], [0.4, 7.78, 25.2], [2.6, 6.22, 25.62], [-3.91, 5.52, 26.17], [-2.6, 3.68, 26.17], [-0.47, 3.12, 26.87], [1.72, 7.77, 27.03], [-1.71, 5.36, 27.7], [-0.4, 0.99, 27.78], [-4.02, 4.68, 28.28], [-1.83, 3.09, 28.61], [0.5, 8.63, 29.22], [1.81, 6.74, 29.46], [-0.54, 6.27, 29.9], [-2.68, 4.62, 30.05], [-1.79, 2.27, 30.76], [-0.54, 4.11, 30.57], [0.28, 7.83, 31.31], [-0.37, 2.86, 48.96], [2.26, 3.34, 47.82], [-0.33, 5.17, 47.18], [-6.18, 6.97, 46.55], [2.33, 5.62, 45.86], [-0.21, 7.41, 45.35], [-5.85, 9.08, 44.51], [0.07, 4.89, 43.83], [-3.63, 7.49, 43.5], [2.81, 5.28, 42.84], [-0.92, 7.9, 42.55], [-3.75, 9.91, 41.89], [-0.69, 5.41, 41.03], [-3.16, 7.16, 40.46], [-5.63, 8.92, 39.88], [-0.38, 7.53, 39.03], [-3.2, 9.54, 38.37], [-0.34, 2.82, 38.07], [-2.72, 6.84, 37.42], [-6.43, 9.4, 37.03], [-0.5, 5.27, 36.52], [-6.2, 6.95, 35.38], [2.35, 5.62, 35.11], [-0.22, 7.45, 34.65], [-5.79, 9.14, 33.35], [-2.06, 6.03, 32.06], [-4.45, 11.86, 32.86], [1.83, 5.97, 48.96], [0.06, 0.23, 47.82], [-2.53, 2.06, 47.18], [-3.98, 10.08, 46.55], [0.13, 2.51, 45.86], [-2.41, 4.3, 45.35], [-8.05, 5.96, 44.51], [-2.13, 1.78, 43.83], [-5.83, 4.38, 43.5], [0.61, 2.17, 42.84], [-3.12, 4.79, 42.55], [-5.95, 6.8, 41.89], [-2.89, 2.3, 41.03], [-5.36, 4.05, 40.46], [-7.82, 5.81, 39.88], [-2.58, 4.42, 39.03], [-5.4, 6.43, 38.37], [1.86, 5.94, 38.07], [-4.9, 3.74, 37.44], [-8.5, 6.36, 37.11], [-2.65, 2.17, 36.46], [-3.99, 10.05, 35.64], [0.25, 2.59, 34.85], [-2.35, 4.2, 34.45], [-6.12, 6.2, 32.19], [-2.06, 1.6, 33.03], [0.94, 4.85, 32.74]], "relaxed_positions_A": [[-1.74, 6.09, 7.04], [-3.93, 11.78, 7.61], [-2.65, 9.9, 7.63], [-0.47, 9.41, 8.26], [-2.67, 7.75, 8.42], [-6.1, 5.34, 9.17], [-0.42, 7.24, 8.95], [-3.99, 10.91, 9.7], [-1.79, 9.3, 10.07], [-3.92, 8.62, 10.64], [-2.6, 6.81, 10.65], [-0.49, 6.23, 11.36], [-2.69, 10.88, 11.52], [-1.71, 8.47, 12.2], [-4.8, 4.09, 12.2], [-4.0, 7.78, 12.76], [-1.8, 6.22, 13.18], [-3.9, 11.74, 13.75], [-2.6, 9.9, 13.75], [-0.5, 9.33, 14.45], [-2.7, 7.78, 14.6], [-6.1, 5.37, 15.3], [-0.4, 7.21, 15.3], [-4.0, 10.89, 15.87], [-1.8, 9.33, 16.29], [-3.9, 8.63, 16.86], [-2.6, 6.79, 16.86], [-0.5, 6.22, 17.56], [-2.7, 10.89, 17.71], [-1.7, 8.48, 18.41], [-4.8, 4.1, 18.41], [-4.0, 7.78, 18.98], [-1.8, 6.22, 19.4], [-3.9, 11.74, 19.97], [-2.6, 9.9, 19.97], [-0.5, 9.33, 20.67], [-2.7, 7.78, 20.82], [-6.1, 5.37, 21.53], [-0.4, 7.21, 21.53], [-4.0, 10.89, 22.09], [-1.8, 9.33, 22.51], [-3.9, 8.63, 23.08], [-2.6, 6.79, 23.08], [-0.5, 6.22, 23.78], [-2.7, 10.89, 23.93], [-1.7, 8.48, 24.64], [-4.8, 4.1, 24.64], [-4.0, 7.78, 25.2], [-1.8, 6.22, 25.62], [-3.91, 11.75, 26.2], [-2.61, 9.91, 26.18], [-0.49, 9.34, 26.86], [-2.7, 7.78, 27.04], [-6.12, 5.38, 27.74], [-0.4, 7.2, 27.72], [-3.98, 10.9, 28.33], [-1.81, 9.33, 28.66], [-3.94, 8.65, 29.27], [-2.63, 6.8, 29.32], [-4.85, 6.26, 30.03], [-2.64, 10.81, 30.15], [-1.76, 8.52, 30.76], [-4.76, 4.08, 30.82], [-3.94, 7.93, 31.48], [-6.14, 6.09, 7.04], [0.47, 5.55, 7.61], [1.75, 3.68, 7.63], [-4.87, 9.41, 8.26], [-7.07, 7.75, 8.42], [2.7, 5.34, 9.17], [-4.82, 7.24, 8.95], [0.41, 4.69, 9.7], [-6.19, 9.3, 10.07], [0.48, 2.4, 10.64], [-7.0, 6.81, 10.65], [-4.89, 6.23, 11.36], [1.71, 4.66, 11.52], [-6.11, 8.47, 12.2], [-4.8, 10.31, 12.2], [0.4, 1.56, 12.76], [-6.2, 6.22, 13.18], [0.5, 5.52, 13.75], [1.8, 3.68, 13.75], [-4.9, 9.33, 14.45], [-7.09, 7.78, 14.6], [2.7, 5.37, 15.3], [-4.8, 7.21, 15.3], [0.4, 4.67, 15.87], [-6.2, 9.33, 16.29], [0.5, 2.41, 16.86], [-7.0, 6.79, 16.86], [-4.9, 6.22, 17.56], [1.7, 4.67, 17.71], [-6.1, 8.48, 18.41], [-4.8, 10.32, 18.41], [0.4, 1.56, 18.98], [-6.2, 6.22, 19.4], [0.5, 5.52, 19.97], [1.8, 3.68, 19.97], [-4.9, 9.33, 20.67], [-7.09, 7.78, 20.82], [2.7, 5.37, 21.53], [-4.8, 7.21, 21.53], [0.4, 4.67, 22.09], [-6.2, 9.33, 22.51], [0.5, 2.41, 23.08], [-7.0, 6.79, 23.08], [-4.9, 6.22, 23.78], [1.7, 4.67, 23.93], [-6.1, 8.48, 24.64], [-4.8, 10.32, 24.64], [0.4, 1.56, 25.2], [-6.2, 6.22, 25.62], [0.51, 5.52, 26.19], [1.8, 3.68, 26.19], [-4.91, 9.34, 26.89], [-7.1, 7.77, 27.05], [2.7, 5.38, 27.81], [-4.82, 7.21, 27.74], [0.43, 4.7, 28.32], [-6.24, 9.32, 28.7], [0.48, 2.4, 29.31], [-7.02, 6.73, 29.4], [3.93, 6.27, 30.27], [1.68, 4.58, 30.25], [-6.13, 8.38, 30.82], [-4.86, 10.26, 30.71], [0.48, 1.92, 31.58], [2.65, 6.09, 7.04], [-3.93, 5.55, 7.61], [-2.65, 3.68, 7.63], [-0.47, 3.19, 8.26], [1.73, 7.75, 8.42], [-1.7, 5.34, 9.17], [-0.42, 1.02, 8.95], [-3.99, 4.69, 9.7], [-1.79, 3.08, 10.07], [0.48, 8.62, 10.64], [1.8, 6.81, 10.65], [3.91, 6.23, 11.36], [-2.69, 4.66, 11.52], [-1.71, 2.25, 12.2], [-0.4, 4.09, 12.2], [0.4, 7.78, 12.76], [2.6, 6.22, 13.18], [-3.9, 5.52, 13.75], [-2.6, 3.68, 13.75], [-0.5, 3.11, 14.45], [1.7, 7.78, 14.6], [-1.7, 5.37, 15.3], [-0.4, 0.99, 15.3], [-4.0, 4.67, 15.87], [-1.8, 3.11, 16.29], [0.5, 8.63, 16.86], [1.8, 6.79, 16.86], [3.9, 6.22, 17.56], [-2.7, 4.67, 17.71], [-1.7, 2.26, 18.41], [-0.4, 4.1, 18.41], [0.4, 7.78, 18.98], [2.6, 6.22, 19.4], [-3.9, 5.52, 19.97], [-2.6, 3.68, 19.97], [-0.5, 3.11, 20.67], [1.7, 7.78, 20.82], [-1.7, 5.37, 21.53], [-0.4, 0.99, 21.53], [-4.0, 4.67, 22.09], [-1.8, 3.11, 22.51], [0.5, 8.63, 23.08], [1.8, 6.79, 23.08], [3.9, 6.22, 23.78], [-2.7, 4.67, 23.93], [-1.7, 2.26, 24.64], [-0.4, 4.1, 24.64], [0.4, 7.78, 25.2], [2.6, 6.22, 25.62], [-3.91, 5.52, 26.18], [-2.6, 3.68, 26.17], [-0.47, 3.12, 26.87], [1.72, 7.77, 27.04], [-1.7, 5.37, 27.7], [-0.41, 0.99, 27.79], [-4.01, 4.69, 28.3], [-1.83, 3.12, 28.62], [0.5, 8.63, 29.24], [1.81, 6.75, 29.48], [-0.53, 6.28, 29.95], [-2.67, 4.63, 30.09], [-1.78, 2.3, 30.78], [-0.54, 4.13, 30.59], [0.29, 7.88, 31.36], [-0.38, 2.85, 48.98], [2.25, 3.32, 47.84], [-0.34, 5.15, 47.2], [-6.19, 6.95, 46.57], [2.32, 5.61, 45.88], [-0.22, 7.4, 45.37], [-5.86, 9.06, 44.52], [0.05, 4.87, 43.85], [-3.64, 7.48, 43.52], [2.8, 5.27, 42.86], [-0.94, 7.88, 42.56], [-3.76, 9.9, 41.91], [-0.7, 5.39, 41.05], [-3.18, 7.15, 40.47], [-5.64, 8.91, 39.9], [-0.4, 7.51, 39.05], [-3.21, 9.53, 38.38], [-0.35, 2.81, 38.09], [-2.73, 6.83, 37.43], [-6.44, 9.37, 37.04], [-0.52, 5.24, 36.53], [-6.21, 6.93, 35.37], [2.37, 5.59, 35.13], [-0.23, 7.44, 34.65], [-5.8, 9.14, 33.39], [-1.96, 6.12, 32.1], [-4.4, 11.8, 32.85], [1.82, 5.96, 48.98], [0.05, 0.21, 47.84], [-2.54, 2.04, 47.2], [-3.99, 10.06, 46.57], [0.12, 2.5, 45.88], [-2.42, 4.29, 45.37], [-8.06, 5.95, 44.52], [-2.14, 1.76, 43.85], [-5.84, 4.37, 43.52], [0.6, 2.16, 42.86], [-3.14, 4.77, 42.56], [-5.96, 6.79, 41.91], [-2.9, 2.28, 41.05], [-5.38, 4.04, 40.47], [-7.84, 5.8, 39.9], [-2.6, 4.4, 39.05], [-5.41, 6.42, 38.38], [1.85, 5.92, 38.09], [-4.91, 3.73, 37.45], [-8.5, 6.33, 37.1], [-2.66, 2.15, 36.48], [-3.99, 10.02, 35.64], [0.24, 2.58, 34.88], [-2.35, 4.18, 34.45], [-6.05, 6.22, 32.2], [-1.99, 1.55, 33.02], [0.92, 4.83, 32.78]], "largest_force_eV_per_A": 0.042}, "notes_on_the_results": {"warnings": ["Alone, the slab of FeSi has states deep in its gap, as a face that isn't fully reconstructed does. Its bare levels, the dipole and the work may therefore be far from a real surface's, and so may the line-up where the crystals hardly bond.", "The joined cell has rearranged, moving an atom of Te in Zr₅Te₄ by 2.8 Å, and another search could end elsewhere.", "The crystals have begun to react or mix, and the values include that. These atoms have lost at least half of their shortest bonds to their own crystal, and are bonded to the other: 1 Zr of Zr₅Te₄ (from Zr to Fe) and 1 Zr of Zr₅Te₄ (from Te to Fe)."]}, "run_times": ["structure search with the learned potential PET-MAD and D3 (246 atoms): 907 s on 16 vCPUs (AMD EPYC).", "r²SCAN+rVV10 potentials and edges of a bulk crystal in our DFT code (8 atoms): 6 s on 16 vCPUs (AMD EPYC).", "HSE06 band edges of a bulk crystal in our DFT code (8 atoms): 10 s on 16 vCPUs (AMD EPYC).", "r²SCAN+rVV10 relaxation of a slab in our DFT code, 3 runs (54 to 246 atoms): 47 to 724 s each on 16 vCPUs (AMD EPYC, Intel Xeon).", "r²SCAN+rVV10 single point of a slab in our DFT code (246 atoms): 555 s on 60 vCPUs (Intel Xeon).", "r²SCAN+rVV10 single point of a slab in our DFT code, 2 runs (54 to 192 atoms): 80 to 348 s each on 16 vCPUs (AMD EPYC)."]}